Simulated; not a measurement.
{"material": "amorphous Si₇₃La₂₇ oxide", "family": "silicate, aluminate and oxynitride glasses", "design": {"Al": 0, "Mg": 0, "Sr": 0, "La": 27, "Y": 0, "Sc": 0, "Ta": 0, "Ti": 0, "nitrogen": 0}, "nominal_atomic_percent": {"Si": 25.48, "La": 9.42, "O": 65.1}, "method": "One small cell of this glass, which a learned potential quenched from the melt. r²SCAN in the DFT code relaxed the atoms without spin, in a cell whose volume the potential had set, and HSE06 was run on the result. A gap lies between a cell's highest filled and lowest empty levels at Γ, so tail and defect states count. The formation energy is from the elements' crystals and O₂ and N₂ molecules, with no correction. The quench is many orders of magnitude faster than any real melt's, and the glass has no hydrogen or pores, so a deposited film may be denser or lighter. This composition may crystallise or unmix when it is really melted.", "check_against_measurements": "None of these values has been checked against measurements.", "atoms_in_the_cell": {"La": 8, "O": 54, "Si": 21}, "shows_crystalline_order": false, "formation_energy_ev_per_atom": -3.138, "r2scan_gap_ev": 4.647, "hse06_gap_ev": 5.952, "relaxation": {"converged": true, "steps": 10, "energy_change_ev": -0.146, "largest_force_left_ev_per_angstrom": 0.011}, "structure_from_the_learned_potential": {"cubic_cell_side_angstrom": 10.79, "positions_angstrom": {"La": [[10.346, 7.877, 0.201], [7.879, 2.741, 8.628], [4.936, 0.053, 8.444], [0.52, 9.344, 3.821], [6.358, 9.524, 2.319], [5.97, 7.402, 10.05], [8.259, 10.416, 6.223], [1.794, 5.931, 2.321]], "O": [[8.329, 8.645, 9.91], [2.804, 9.999, 2.68], [2.114, 7.329, 4.334], [3.587, 5.912, 6.197], [4.053, 8.695, 9.201], [1.406, 8.918, 8.721], [7.281, 1.832, 6.307], [4.716, 0.986, 3.022], [10.484, 6.249, 8.841], [5.66, 3.171, 1.697], [5.298, 6.056, 8.334], [9.454, 0.372, 4.175], [7.397, 4.447, 5.96], [8.014, 7.922, 2.165], [5.965, 5.704, 0.714], [8.512, 6.004, 4.09], [6.436, 10.125, 10.745], [5.985, 2.944, 4.3], [8.951, 6.34, 6.739], [8.59, 2.881, 4.16], [6.678, 9.468, 4.586], [0.391, 5.507, 0.352], [2.912, 10.426, 0.165], [9.714, 2.73, 7.328], [4.059, 4.126, 10.669], [6.032, 9.204, 7.013], [2.708, 6.488, 8.607], [0.384, 7.693, 6.694], [2.53, 1.682, 1.783], [7.251, 1.216, 2.718], [1.145, 10.34, 6.261], [1.905, 8.044, 1.125], [3.483, 0.71, 6.866], [0.402, 4.907, 6.649], [9.105, 4.221, 9.913], [4.535, 8.541, 1.263], [9.859, 9.775, 7.711], [3.586, 4.011, 8.099], [8.964, 0.435, 10.597], [6.68, 6.984, 5.676], [4.539, 8.086, 4.859], [0.75, 3.784, 8.936], [0.695, 1.175, 0.004], [3.064, 1.908, 9.822], [2.305, 1.017, 4.443], [9.325, 8.475, 4.507], [10.463, 7.2, 2.591], [9.747, 1.743, 1.949], [3.851, 5.095, 2.272], [10.57, 9.991, 1.532], [5.489, 2.419, 9.065], [1.377, 2.32, 6.607], [7.467, 0.242, 8.563], [2.942, 8.354, 6.778]], "Si": [[7.337, 3.005, 5.224], [3.084, 0.796, 3.039], [8.831, 1.534, 3.276], [5.948, 8.427, 5.606], [4.082, 3.154, 9.398], [2.107, 0.95, 6.12], [0.38, 3.384, 7.365], [9.0, 7.389, 3.342], [10.579, 4.827, 9.784], [2.816, 8.099, 8.388], [2.289, 1.148, 0.235], [7.852, 10.208, 9.92], [3.062, 9.161, 1.218], [0.505, 9.221, 7.353], [3.866, 5.59, 7.797], [4.927, 4.587, 1.195], [10.493, 6.288, 7.194], [5.886, 2.161, 2.909], [10.206, 0.62, 0.847], [7.892, 5.956, 5.597], [3.229, 7.355, 5.499]]}}, "structure_relaxed_by_dft": {"cubic_cell_side_angstrom": 10.79, "positions_angstrom": {"La": [[10.307, 7.873, 0.234], [7.85, 2.809, 8.615], [4.972, 0.064, 8.456], [0.517, 9.282, 3.803], [6.365, 9.548, 2.296], [5.951, 7.37, 10.043], [8.256, 10.433, 6.227], [1.795, 5.876, 2.342]], "O": [[8.369, 8.679, 9.924], [2.872, 9.999, 2.725], [2.137, 7.289, 4.33], [3.619, 5.875, 6.191], [4.09, 8.7, 9.162], [1.467, 8.95, 8.659], [7.247, 1.859, 6.307], [4.725, 1.037, 3.058], [10.532, 6.258, 8.818], [5.657, 3.16, 1.658], [5.291, 5.97, 8.368], [9.411, 0.359, 4.178], [7.387, 4.47, 5.975], [8.038, 7.963, 2.13], [5.93, 5.706, 0.738], [8.414, 6.046, 4.073], [6.415, 10.116, 10.687], [6.003, 3.014, 4.277], [9.021, 6.306, 6.704], [8.602, 2.893, 4.184], [6.74, 9.408, 4.547], [0.397, 5.485, 0.349], [2.829, 10.392, 0.197], [9.684, 2.792, 7.306], [4.019, 4.139, 10.674], [6.013, 9.287, 6.962], [2.724, 6.505, 8.574], [0.427, 7.686, 6.66], [2.517, 1.657, 1.798], [7.251, 1.24, 2.725], [1.123, 10.316, 6.204], [1.889, 8.044, 1.223], [3.438, 0.667, 6.896], [0.465, 4.901, 6.63], [9.097, 4.272, 9.863], [4.531, 8.537, 1.246], [9.873, 9.738, 7.705], [3.516, 3.987, 8.112], [8.91, 0.453, 10.676], [6.717, 7.031, 5.836], [4.595, 8.017, 4.811], [0.745, 3.78, 8.926], [0.655, 1.199, 0.015], [3.029, 1.896, 9.853], [2.312, 1.041, 4.448], [9.341, 8.463, 4.509], [10.439, 7.182, 2.605], [9.764, 1.76, 1.984], [3.819, 5.023, 2.303], [10.569, 9.998, 1.537], [5.437, 2.422, 9.076], [1.347, 2.289, 6.614], [7.509, 0.266, 8.558], [3.021, 8.339, 6.729]], "Si": [[7.334, 3.036, 5.228], [3.108, 0.801, 3.057], [8.832, 1.551, 3.299], [5.96, 8.442, 5.588], [4.037, 3.147, 9.411], [2.093, 0.928, 6.121], [0.373, 3.388, 7.356], [8.971, 7.4, 3.335], [10.594, 4.841, 9.766], [2.86, 8.108, 8.336], [2.251, 1.127, 0.251], [7.852, 10.225, 9.921], [3.058, 9.153, 1.26], [0.511, 9.205, 7.332], [3.853, 5.551, 7.796], [4.899, 4.575, 1.197], [10.555, 6.279, 7.174], [5.896, 2.197, 2.904], [10.184, 0.632, 0.878], [7.889, 5.977, 5.614], [3.278, 7.311, 5.472]]}}, "run_times": ["a learned potential's quench at 7 K/ps in LAMMPS, 4 melts to a run, 4 runs (401 atoms): 4,467 to 4,657 s each on 4 vCPUs (AMD EPYC, Intel Xeon).", "a learned potential's quench of 6 small cells in LAMMPS (80 atoms): 270 s on 4 vCPUs (Intel Xeon).", "r²SCAN relaxation, 6 runs (78 to 83 atoms): 27 to 140 s each on 16 vCPUs (AMD EPYC, Intel Xeon).", "r²SCAN single point, 6 runs (78 to 83 atoms): 6 to 14 s each on 16 vCPUs (AMD EPYC, Intel Xeon).", "HSE06 single point, 6 runs (78 to 83 atoms): 15 to 59 s each on 16 vCPUs (AMD EPYC, Intel Xeon)."]}